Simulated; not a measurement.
{"formula": "RaPtPoO6", "space_group": "P312", "property": "orbital make-up of the electronic states", "method": {"name": "r²SCAN, with Löwdin's projections of the states", "program": "our DFT code", "known_error": "In our tests on 61 crystals, our DFT code and VASP agreed within 0.05 eV on a centre and 1 point on a share nine times in ten, but another choice of orbitals often changes a share by 10 to 60% of itself, and typically moves a centre by 0.1 eV, or by 0.3 for an early metal's d and 0.7 for a metal's p."}, "notes": ["Our DFT code projects the states on free atoms' orbitals, made orthogonal by Löwdin's method, and our own script averages over energy, so counts and shares are approximate.", "A shell's centre is the mean energy of the middle 80% of its filled states, over all its element's atoms, and its marks are the means around their 10% and 90% points. Its count includes its share of the bonds, so a formally empty shell has one too.", "What a shell has below the lowest energy that is counted, as in the 2s bands of N, O and F, is left out, so its count can be short.", "Energies are from the valence-band top, and states are counted down to −12 eV. A shell may have gaps between its marks, so its centre is a mean and needn't be a level. Weight in a distant band can pull a mark far out, and the centre too.", "The shares of the highest filled and the lowest empty state are means over any states that are degenerate with them. Those within 0.3 eV can differ, since a flatter band nearby can outweigh that state.", "The rest of the states lies in shells that aren't named, such as most elements' outer s, or in no orbital, as between the atoms. Most metals' empty p shells aren't projected on, so their neighbours' counts and shares take in part of that weight.", "The empty d shell of Ra is projected on for the shares, and not for the counts.", "The d shell of Ra is wide enough to take in part of the neighbours' states, so its weight in the filled states can be too high.", "These states are calculated without spin–orbit coupling, which would split Po 6p and Pt 5d.", "The remaining notes are on the crystal's structure and ground state.", "Nearly all the compounds of Po and Ra from which the hull is built are copies of like elements' compounds, so a missing competing phase is likelier than usual.", "In our tests on compounds of Rh, Ir, Pd, Pt or Au with oxygen or a halogen, the gap in r²SCAN was typically 30 to 50% narrower than HSE06's, which may itself be too wide."], "values": {"filled_shells": {"Pt 5d": {"electrons_per_atom": 7.5, "centre_eV": -3.76, "lower_mark_eV": -6.3, "upper_mark_eV": -0.2}, "Po 6p": {"electrons_per_atom": 1.4, "centre_eV": -5.14, "lower_mark_eV": -6.5, "upper_mark_eV": -2.3}, "O 2p": {"electrons_per_atom": 5.0, "centre_eV": -2.94, "lower_mark_eV": -6.1, "upper_mark_eV": -0.8}}, "shares_within_0.3_eV_of_the_valence_band_top_percent": {"O 2p": 58, "Pt 5d": 38, "Po 6p": 1, "Ra 6d": 1, "the rest": 3}, "shares_within_0.3_eV_of_the_conduction_band_bottom_percent": {"O 2p": 61, "Pt 5d": 11, "Ra 6d": 3, "the rest": 26}, "shares_of_the_highest_filled_state_percent": {"O 2p": 59, "Pt 5d": 37, "Po 6p": 1, "the rest": 2}, "shares_of_the_lowest_empty_state_percent": {"O 2p": 53, "Pt 5d": 12, "Ra 6d": 1, "the rest": 34}}, "structure": {"cell": {"a": 5.417, "c": 6.004}, "sites": [["Ra", "1a", 0, 0, 0], ["Pt", "1d", "1/3", "2/3", 0.5], ["Po", "1f", "2/3", "1/3", 0.5], ["O", "6l", 0.0129, 0.3781, 0.6868]], "relaxed_in": "r²SCAN", "starting_structure": "a guess, made by putting other elements into another crystal's structure, with its cell estimated from like compounds, by learned potentials and a fit to DFT's volumes"}, "ground_state": {"method": "r²SCAN", "program": "our DFT code", "energy_above_hull_meV_per_atom": 0, "magnetic_order": "none"}, "run_times": {"this_property": ["Our DFT code, r²SCAN single point with density of states, 2 runs (9 atoms, 144 k-points, 1,296-point k-mesh for the density of states): 10 to 20 s each on 16 vCPUs.", "Of these, the runs added for the analysis of the shells (methods run: r²SCAN) used 5.3 vCPU-minutes.", "Of these, the runs added for the analysis of the band edges (methods run: r²SCAN) used 2.7 vCPU-minutes.", "A calculation may also rest on runs that weren't added for it."]}}